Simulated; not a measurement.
{"material": "Fm-3m PtSn₂(111) on Pnma CaTiO₃(010)", "family": "metals on semiconductors and insulators", "design": {"substrate": "CaTiO3", "film": "PtSn2", "fit": 1}, "method": "One abrupt interface between two stoichiometric slabs in vacuum, at 0 K, with the film strained to the substrate. Indices are on the axes of each space group's standard setting. Each crystal was relaxed beforehand in r²SCAN+rVV10 in VASP. The learned potential PET-MAD ranked its faces and endings, and with D3 chose the arrangement, and but for magnetic metals and some other magnets set the film's thinning and inner displacements and each slab's far face, which DFT holds as they are. r²SCAN+rVV10 in our DFT code (PAW, 480 eV, dipole correction) relaxed up to 6 Å on each side of the interface, and the same atoms of each slab alone, for up to three pairs of endings. The values are those of the pair with the highest work of separation less the cost of its two cuts, which is the potential's less what the bare slabs gain in DFT. Band edges are those of the unstrained bulk crystals in HSE06, plus any spin–orbit shift from r²SCAN in VASP, lined up by the atoms' potentials in each slab's middle, and followed to the interface along any field there.", "check_against_measurements": {"summary": "The barriers were compared with published measurements on 249 pairs, whatever face was measured and with a pair's two barriers related by its measured gap, and were 0.45 eV off for electrons and 0.53 for holes (root mean square), with the largest misses on wide gaps. Their differences between two substrates under one metal beat predicting none, though for electrons only narrowly without the gaps of over 5 eV, but those between two metals on one substrate didn't: they were 0.44 eV off against 0.38, though 70% of those measured at 0.2 eV or more had the right sign. The works were compared with those of 62 pairs, mostly from liquid drops on ceramics or glass and then raised by 28% (the median by which the solid metals' calculated surface energies exceed their liquids' measured surface tensions), and were 0.76 J/m² too high on average, most of all on nitrides, SiC and diamond, and their differences were worse than predicting none (1.04 against 0.54 J/m²). The dipole is unchecked. Where two metals' barriers were calculated to differ by 0.65 eV or more, the measured difference was typically a third of that, so a ranking of metals is the calculation's, and may not hold in real contacts. The 25 electron barriers that were calculated at 0.6 eV or less, with 1.5 eV or more for holes, were 0.5 eV too low on average. About a fifth of the library was added after this comparison: most of its magnets, ordered alloys and semimetals, every crystal of over 24 atoms, and those with Pr, Nd or a noble gas. Eleven electron barriers with those metals, seven of them Cr's, were then 0.77 eV off, or 0.43 without Cr on BN, which was 2.2 eV too low. Three more were stopped unfinished.", "properties": {"electron barrier": {"bar": "missed, with an error in a change of substrate of 0.63 eV, against a bar of 0.40 and 1.31 for predicting no change", "least_change_taken_as_resolved": "0.65 eV"}, "hole barrier": {"bar": "missed, with an error in a change of substrate of 0.80 eV, against a bar of 0.40 and 1.71 for predicting no change", "least_change_taken_as_resolved": "0.8 eV"}}, "failed": {"a barrier's change between two metals on one substrate": "an error of 0.44 eV, against a bar of 0.40 and 0.38 for predicting no change", "work of separation": "an error in a change of 1.04 J/m², against a bar of 0.45 and 0.54 for predicting no change"}}, "known_limit": "Against measurements of liquid metals on crystals with a gap, this method's works of separation did worse than predicting no change. They are those of ideal, clean faces, and can be many times the measured ones, above all on diamond, SiC and nitrides.", "warnings": ["Nothing tests how far the two crystals would react in time, or whether this interface could be grown. Other faces, endings or oxygen contents can give very different values."], "substrate": {"formula": "CaTiO3", "space_group": "Pnma", "lattice_lengths_A": [5.444, 7.62, 5.363], "face": "(010)", "cells_in_the_ending": 1, "outer_planes_before_relaxing": "Ca₂O₂, O₂ at 1.6 Å, Ti₂ at 1.9 Å, O₂ at 2.2 Å", "on_the_relaxed_bare_face": "each element's outermost atom lies at a depth of 0.0 Å for O, 0.2 Å for Ca and 1.9 Å for Ti", "hse06_gap_eV": 3.93, "r2scan_rvv10_gap_without_spin_orbit_coupling_eV": 2.82, "spin_orbit_coupling_included": false, "bare_ionisation_energy_eV": 5.27, "bare_electron_affinity_eV": 1.34}, "film": {"formula": "PtSn2", "space_group": "Fm-3m", "lattice_lengths_A": [6.455, 6.455, 6.455], "face": "(111)", "cells_in_the_ending": 1, "outer_planes_before_relaxing": "Sn, Pt at 0.9 Å, Sn at 1.9 Å", "on_the_relaxed_bare_face": "each element's outermost atom lies at a depth of 0.0 Å for Sn and 1.1 Å for Pt", "note": "The lattice lengths are the unstrained crystal's, and the bare levels the strained film's.", "bare_work_function_eV": 4.32}, "fit": "5 cells of PtSn₂(111) on 3 of CaTiO₃(010), with [1-21] along [101], in 87.6 Å² and 210 atoms; the film is strained by +0.6% and −3.5% in the plane and +2.1% along its normal", "values": {"electron_barrier_eV": 0.55, "hole_barrier_eV": 3.38, "work_of_separation_J_per_m2": 0.79, "shortest_distance_across_A": 2.21, "interface_dipole_eV": 2.43}, "standard_errors": {}, "definitions": {"electron_barrier_eV": "The substrate's conduction edge less the Fermi level.", "hole_barrier_eV": "The Fermi level less the substrate's valence edge.", "work_of_separation_J_per_m2": "The energy to part the interface into two relaxed slabs, with the film still strained.", "shortest_distance_across_A": "The shortest distance between an atom of the substrate and one of the film.", "interface_dipole_eV": "How far joining raises the film's levels against the substrate's, from where a common vacuum level puts them."}, "search": ["the learned potential PET-MAD, with D3's dispersion, relaxed 32 placings of 2 pairs of endings, and has a work of separation of 0.92 J/m² for this one", "CaTiO₃ ends, before relaxing and in one cell of its face, in Ca₂O₂, O₂ at 1.6 Å, Ti₂ at 1.9 Å, O₂ at 2.2 Å", "PtSn₂ ends, before relaxing and in one cell of its face, in Sn, Pt at 0.9 Å, Sn at 1.9 Å"], "other_endings": ["in the same DFT with CaTiO₃ ending in O₂, Ti₂ at 0.3 Å, O₂ at 0.6 Å, Ca₂O₂ at 2.2 Å, which ranks 0.13 J/m² behind: electron barrier 0.32 eV, hole barrier 3.61 eV, dipole +0.28 eV and work of separation 0.67 J/m², with a bare ionisation energy of 7.64 eV for CaTiO₃ and Sn–O nearest across (its joined cell's furthest atom, of O, moved 0.21 Å; less sure, for charge in r²SCAN's own bands)"], "bonding": "shortest distance across 2.21 Å (Sn–O, the film's atom first); contacts within 1.17 times their covalent radii and 0.7 Å of both atoms' shortest: Sn–O 3.4 per nm² at 2.21–2.26 Å, Sn–Ca 2.3 per nm² at 3.13–3.26 Å, Pt–Ca 3.4 per nm² at 3.34–3.45 Å", "structure": {"cell_A": [[5.363, 5.444, 0.0], [-10.725, 5.444, 0.0], [0.0, 0.0, 46.08]], "symbols": "O O Ti Ti O O Ca Ca O O O O Ti Ti O O Ca Ca O O O O Ti Ti O O Ca Ca O O O O Ti Ti O O Ca Ca O O O O Ti Ti O O Ca Ca O O O O Ti Ti O O Ca Ca O O O O Ti Ti O O Ca Ca O O O O Ti Ti O O Ca Ca O O O O Ti Ti O O Ca Ca O O O O Ti Ti O O Ca Ca O O O O Ti Ti O O Ca Ca O O O O Ti Ti O O Ca Ca O O O O Ti Ti O O Ca Ca O O O O Ti Ti O O Ca Ca O O O O Ti Ti O O Ca Ca O O Sn Pt Sn Sn Pt Sn Sn Pt Sn Sn Pt Sn Sn Pt Sn Sn Pt Sn Sn Pt Sn Sn Pt Sn Sn Pt Sn Sn Pt Sn Sn Pt Sn Sn Pt Sn Sn Pt Sn Sn Pt Sn Sn Pt Sn Sn Pt Sn Sn Pt Sn Sn Pt Sn Sn Pt Sn Sn Pt Sn", "substrate_atoms": 150, "positions_from_the_learned_potential_A": [[-1.51, 6.6, 6.56], [-6.53, 3.88, 6.56], [-2.58, 8.26, 6.92], [-5.46, 5.53, 6.92], [-3.88, 9.59, 7.08], [-4.16, 6.87, 7.08], [-2.77, 5.62, 8.59], [-5.27, 8.34, 8.59], [-2.25, 8.08, 8.72], [-5.79, 5.35, 8.72], [-4.23, 7.03, 10.3], [-3.81, 9.76, 10.3], [-5.35, 5.38, 10.64], [-2.69, 8.1, 10.64], [-6.49, 3.89, 10.94], [-1.55, 6.62, 10.94], [-8.0, 5.22, 12.51], [-0.04, 7.94, 12.51], [-3.09, 8.27, 12.51], [-4.95, 5.54, 12.51], [-1.56, 6.59, 14.11], [-6.48, 3.86, 14.11], [-2.68, 8.17, 14.41], [-5.36, 5.44, 14.41], [-3.8, 9.75, 14.72], [-4.24, 7.02, 14.72], [-2.73, 5.67, 16.32], [-5.32, 8.39, 16.32], [-2.27, 8.07, 16.32], [-5.77, 5.34, 16.32], [-4.24, 7.02, 17.92], [-3.8, 9.75, 17.92], [-5.36, 5.44, 18.22], [-2.68, 8.17, 18.22], [-6.48, 3.86, 18.53], [-1.56, 6.59, 18.53], [-8.04, 5.23, 20.11], [-0.06, 7.96, 20.1], [-3.06, 8.28, 20.11], [-4.97, 5.54, 20.14], [-1.56, 6.54, 21.7], [-6.46, 3.86, 21.8], [-2.69, 8.22, 22.1], [-5.33, 5.49, 22.02], [-3.8, 9.75, 22.34], [-4.27, 7.03, 22.28], [-2.61, 5.64, 23.78], [-5.44, 8.37, 23.81], [-2.31, 7.94, 23.86], [-5.67, 5.4, 24.02], [-6.88, 6.6, 6.56], [-6.53, 9.33, 6.56], [-7.94, 8.26, 6.92], [-0.1, 0.09, 6.92], [1.48, 4.15, 7.08], [1.21, 1.43, 7.08], [-8.13, 5.62, 8.59], [0.09, 2.9, 8.59], [-7.61, 8.08, 8.72], [4.93, 5.35, 8.72], [1.13, 1.59, 10.3], [1.55, 4.31, 10.3], [-5.35, 10.82, 10.64], [-8.06, 8.1, 10.64], [-6.49, 9.34, 10.94], [-6.91, 6.62, 10.94], [2.73, 5.22, 12.51], [-5.41, 7.94, 12.51], [2.27, 2.82, 12.51], [-10.32, 5.54, 12.51], [-6.92, 6.59, 14.11], [-6.48, 9.31, 14.11], [2.68, 2.72, 14.41], [0.0, 0.0, 14.41], [1.56, 4.3, 14.72], [1.12, 1.58, 14.72], [-8.09, 5.67, 16.32], [0.04, 2.95, 16.32], [-7.64, 8.07, 16.32], [4.95, 5.34, 16.32], [1.12, 1.58, 17.92], [1.56, 4.3, 17.92], [0.0, 0.0, 18.22], [2.68, 2.72, 18.22], [-6.48, 9.31, 18.53], [-6.92, 6.59, 18.53], [2.72, 5.23, 20.07], [-5.34, 7.98, 20.08], [2.25, 2.8, 20.13], [-10.34, 5.53, 20.1], [-6.95, 6.56, 21.82], [-6.49, 9.24, 21.7], [2.68, 2.77, 21.98], [-0.03, 0.02, 22.11], [1.57, 4.3, 22.28], [1.1, 1.56, 22.32], [-8.02, 5.74, 23.78], [0.08, 3.0, 23.76], [-7.78, 8.14, 23.99], [4.88, 5.25, 23.84], [-1.51, 1.16, 6.56], [-1.17, 3.88, 6.56], [-2.58, 2.81, 6.92], [-0.1, 5.53, 6.92], [-3.88, 4.15, 7.08], [1.21, 6.87, 7.08], [2.59, 5.62, 8.59], [-5.27, 2.9, 8.59], [-2.25, 2.63, 8.72], [-0.43, 5.35, 8.72], [1.13, 7.03, 10.3], [-3.81, 4.31, 10.3], [0.01, 5.38, 10.64], [-2.69, 2.65, 10.64], [-1.13, 3.89, 10.94], [-1.55, 1.17, 10.94], [-2.64, 5.22, 12.51], [-0.04, 2.5, 12.51], [-3.09, 2.82, 12.51], [0.41, 5.54, 12.51], [-1.56, 1.14, 14.11], [-1.12, 3.86, 14.11], [-2.68, 2.72, 14.41], [-0.0, 5.44, 14.41], [-3.8, 4.3, 14.72], [1.12, 7.02, 14.72], [2.64, 5.67, 16.32], [-5.32, 2.95, 16.32], [-2.27, 2.62, 16.32], [-0.41, 5.34, 16.32], [1.12, 7.02, 17.92], [-3.8, 4.3, 17.92], [-0.0, 5.44, 18.22], [-2.68, 2.72, 18.22], [-1.12, 3.86, 18.53], [-1.56, 1.14, 18.53], [-2.64, 5.23, 20.08], [-0.06, 2.46, 20.1], [-3.09, 2.84, 20.15], [0.42, 5.56, 20.12], [-1.6, 1.12, 21.7], [-1.11, 3.84, 21.78], [-2.66, 2.73, 22.04], [-0.01, 5.51, 22.02], [-3.8, 4.29, 22.37], [1.11, 7.04, 22.36], [2.64, 5.66, 23.8], [-5.45, 3.02, 23.78], [-2.21, 2.53, 23.98], [-0.33, 5.35, 23.94], [-3.1, 7.21, 39.52], [-6.67, 3.6, 38.4], [-0.58, 6.53, 37.57], [-6.68, 3.57, 35.67], [-0.6, 6.5, 34.71], [-3.09, 7.24, 33.73], [-0.61, 6.47, 31.88], [-3.1, 7.22, 30.94], [-6.66, 3.6, 29.98], [-3.1, 7.19, 28.09], [-6.65, 3.57, 27.22], [-0.49, 6.28, 26.13], [0.12, 3.94, 39.52], [1.91, 5.77, 38.4], [2.64, 3.27, 37.57], [1.9, 5.75, 35.67], [2.62, 3.23, 34.71], [0.12, 3.98, 33.73], [2.61, 3.21, 31.88], [0.11, 3.97, 30.93], [1.93, 5.78, 29.92], [0.09, 3.93, 28.11], [1.97, 5.69, 27.07], [2.68, 3.14, 26.13], [-4.17, 2.85, 39.52], [-2.38, 4.68, 38.4], [-1.65, 2.18, 37.57], [-2.39, 4.66, 35.67], [-1.67, 2.14, 34.71], [-4.17, 2.89, 33.73], [-1.68, 2.12, 31.88], [-4.16, 2.86, 30.94], [-2.4, 4.71, 29.93], [-4.2, 2.8, 28.12], [-2.46, 4.71, 27.11], [-1.81, 2.24, 26.18], [-7.39, 6.12, 39.52], [-5.6, 7.95, 38.4], [-4.87, 5.44, 37.57], [-5.61, 7.93, 35.67], [-4.89, 5.41, 34.71], [-7.38, 6.16, 33.73], [-4.9, 5.39, 31.88], [-7.4, 6.13, 30.93], [-5.59, 7.97, 29.95], [-7.48, 6.08, 28.12], [-5.63, 7.89, 27.17], [-5.03, 5.44, 26.15], [4.41, 5.03, 39.52], [0.83, 1.42, 38.4], [-3.8, 9.8, 37.57], [0.82, 1.4, 35.67], [-3.82, 9.76, 34.71], [4.41, 5.07, 33.73], [-3.82, 9.74, 31.88], [4.42, 5.04, 30.92], [0.82, 1.45, 29.94], [4.44, 5.02, 28.07], [0.79, 1.47, 27.07], [-3.82, 9.71, 26.29]], "relaxed_positions_A": [[-1.51, 6.6, 6.56], [-6.53, 3.88, 6.56], [-2.58, 8.26, 6.92], [-5.46, 5.53, 6.92], [-3.88, 9.59, 7.08], [-4.16, 6.87, 7.08], [-2.77, 5.62, 8.59], [-5.27, 8.34, 8.59], [-2.25, 8.08, 8.72], [-5.79, 5.35, 8.72], [-4.23, 7.03, 10.3], [-3.81, 9.76, 10.3], [-5.35, 5.38, 10.64], [-2.69, 8.1, 10.64], [-6.49, 3.89, 10.94], [-1.55, 6.62, 10.94], [-8.0, 5.22, 12.51], [-0.04, 7.94, 12.51], [-3.09, 8.27, 12.51], [-4.95, 5.54, 12.51], [-1.56, 6.59, 14.11], [-6.48, 3.86, 14.11], [-2.68, 8.17, 14.41], [-5.36, 5.44, 14.41], [-3.8, 9.75, 14.72], [-4.24, 7.02, 14.72], [-2.73, 5.67, 16.32], [-5.32, 8.39, 16.32], [-2.27, 8.07, 16.32], [-5.77, 5.34, 16.32], [-4.24, 7.02, 17.92], [-3.8, 9.75, 17.92], [-5.36, 5.44, 18.22], [-2.68, 8.17, 18.22], [-6.48, 3.86, 18.53], [-1.56, 6.59, 18.53], [-8.03, 5.22, 20.11], [-0.06, 7.96, 20.11], [-3.06, 8.27, 20.1], [-4.96, 5.54, 20.14], [-1.57, 6.54, 21.7], [-6.46, 3.86, 21.79], [-2.68, 8.21, 22.1], [-5.33, 5.5, 22.03], [-3.79, 9.76, 22.33], [-4.28, 7.04, 22.29], [-2.6, 5.65, 23.78], [-5.44, 8.38, 23.82], [-2.3, 7.94, 23.86], [-5.69, 5.4, 24.01], [-6.88, 6.6, 6.56], [-6.53, 9.33, 6.56], [-7.94, 8.26, 6.92], [-0.1, 0.09, 6.92], [1.48, 4.15, 7.08], [1.21, 1.43, 7.08], [-8.13, 5.62, 8.59], [0.09, 2.9, 8.59], [-7.61, 8.08, 8.72], [4.93, 5.35, 8.72], [1.13, 1.59, 10.3], [1.55, 4.31, 10.3], [-5.35, 10.82, 10.64], [-8.06, 8.1, 10.64], [-6.49, 9.34, 10.94], [-6.91, 6.62, 10.94], [2.73, 5.22, 12.51], [-5.41, 7.94, 12.51], [2.27, 2.82, 12.51], [-10.32, 5.54, 12.51], [-6.92, 6.59, 14.11], [-6.48, 9.31, 14.11], [2.68, 2.72, 14.41], [0.0, 0.0, 14.41], [1.56, 4.3, 14.72], [1.12, 1.58, 14.72], [-8.09, 5.67, 16.32], [0.04, 2.95, 16.32], [-7.64, 8.07, 16.32], [4.95, 5.34, 16.32], [1.12, 1.58, 17.92], [1.56, 4.3, 17.92], [0.0, 0.0, 18.22], [2.68, 2.72, 18.22], [-6.48, 9.31, 18.53], [-6.92, 6.59, 18.53], [2.73, 5.22, 20.08], [-5.35, 7.97, 20.09], [2.25, 2.8, 20.12], [-10.34, 5.53, 20.1], [-6.95, 6.56, 21.8], [-6.49, 9.24, 21.7], [2.68, 2.77, 21.98], [-0.03, 0.02, 22.11], [1.57, 4.31, 22.28], [1.1, 1.58, 22.32], [-8.01, 5.74, 23.75], [0.08, 3.02, 23.76], [-7.78, 8.13, 23.99], [4.88, 5.25, 23.84], [-1.51, 1.16, 6.56], [-1.17, 3.88, 6.56], [-2.58, 2.81, 6.92], [-0.1, 5.53, 6.92], [-3.88, 4.15, 7.08], [1.21, 6.87, 7.08], [2.59, 5.62, 8.59], [-5.27, 2.9, 8.59], [-2.25, 2.63, 8.72], [-0.43, 5.35, 8.72], [1.13, 7.03, 10.3], [-3.81, 4.31, 10.3], [0.01, 5.38, 10.64], [-2.69, 2.65, 10.64], [-1.13, 3.89, 10.94], [-1.55, 1.17, 10.94], [-2.64, 5.22, 12.51], [-0.04, 2.5, 12.51], [-3.09, 2.82, 12.51], [0.41, 5.54, 12.51], [-1.56, 1.14, 14.11], [-1.12, 3.86, 14.11], [-2.68, 2.72, 14.41], [0.0, 5.44, 14.41], [-3.8, 4.3, 14.72], [1.12, 7.02, 14.72], [2.64, 5.67, 16.32], [-5.32, 2.95, 16.32], [-2.27, 2.62, 16.32], [-0.41, 5.34, 16.32], [1.12, 7.02, 17.92], [-3.8, 4.3, 17.92], [0.0, 5.44, 18.22], [-2.68, 2.72, 18.22], [-1.12, 3.86, 18.53], [-1.56, 1.14, 18.53], [-2.63, 5.22, 20.09], [-0.07, 2.46, 20.11], [-3.08, 2.84, 20.14], [0.42, 5.56, 20.12], [-1.6, 1.12, 21.7], [-1.11, 3.84, 21.78], [-2.65, 2.73, 22.06], [-0.01, 5.52, 22.04], [-3.79, 4.3, 22.37], [1.11, 7.06, 22.36], [2.65, 5.67, 23.8], [-5.44, 3.03, 23.79], [-2.2, 2.54, 23.99], [-0.32, 5.36, 23.94], [-3.12, 7.18, 39.56], [-6.69, 3.56, 38.43], [-0.6, 6.5, 37.6], [-6.7, 3.54, 35.7], [-0.62, 6.47, 34.75], [-3.11, 7.21, 33.77], [-0.63, 6.44, 31.92], [-3.11, 7.19, 30.95], [-6.67, 3.59, 30.01], [-3.12, 7.19, 28.11], [-6.64, 3.59, 27.28], [-0.5, 6.34, 26.16], [0.1, 3.91, 39.56], [1.89, 5.74, 38.43], [2.62, 3.23, 37.6], [1.88, 5.72, 35.7], [2.6, 3.2, 34.75], [0.11, 3.95, 33.77], [2.59, 3.18, 31.92], [0.09, 3.95, 30.95], [1.91, 5.77, 29.91], [0.09, 3.94, 28.14], [1.97, 5.7, 27.06], [2.66, 3.15, 26.14], [-4.19, 2.82, 39.56], [-2.4, 4.65, 38.43], [-1.67, 2.15, 37.6], [-2.41, 4.63, 35.7], [-1.69, 2.11, 34.75], [-4.18, 2.86, 33.77], [-1.7, 2.09, 31.92], [-4.17, 2.83, 30.97], [-2.41, 4.7, 29.92], [-4.19, 2.8, 28.14], [-2.45, 4.71, 27.1], [-1.81, 2.25, 26.19], [-7.41, 6.09, 39.56], [-5.62, 7.92, 38.43], [-4.89, 5.41, 37.6], [-5.63, 7.9, 35.7], [-4.91, 5.38, 34.75], [-7.4, 6.12, 33.77], [-4.92, 5.35, 31.92], [-7.41, 6.11, 30.95], [-5.6, 7.95, 29.95], [-7.47, 6.08, 28.16], [-5.65, 7.9, 27.16], [-5.03, 5.45, 26.16], [4.39, 5.0, 39.56], [0.82, 1.39, 38.43], [-3.82, 9.77, 37.6], [0.8, 1.36, 35.7], [-3.84, 9.73, 34.75], [4.4, 5.04, 33.77], [-3.84, 9.71, 31.92], [4.4, 5.02, 30.93], [0.8, 1.45, 29.96], [4.43, 5.0, 28.09], [0.79, 1.49, 27.16], [-3.81, 9.76, 26.28]], "largest_force_eV_per_A": 0.077}, "run_times": ["structure search with the learned potential PET-MAD and D3 (210 atoms): 489 s on 16 vCPUs (AMD EPYC).", "r²SCAN+rVV10 potentials and edges of a bulk crystal in our DFT code (20 atoms): 10 s on 16 vCPUs (AMD EPYC).", "HSE06 band edges of a bulk crystal in our DFT code (20 atoms): 12 s on 60 vCPUs (AMD EPYC).", "r²SCAN+rVV10 relaxation of a slab in our DFT code, 5 runs (60 to 210 atoms): 70 to 716 s each on 16 vCPUs (Intel Xeon).", "r²SCAN+rVV10 single point of a slab in our DFT code, 2 runs (210 atoms): 386 to 701 s each on 60 vCPUs (AMD EPYC, Intel Xeon).", "r²SCAN+rVV10 single point of a slab in our DFT code, 3 runs (60 to 150 atoms): 152 to 360 s each on 16 vCPUs (AMD EPYC)."]}